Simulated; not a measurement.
{"material": "P2₁/m ZrTe₃(001) on P-3m1 Nd₂O₂Se(01-11)", "family": "metals on semiconductors and insulators", "design": {"substrate": "Nd2O2Se", "film": "ZrTe3", "fit": 1}, "method": "One abrupt interface between two stoichiometric slabs in vacuum, at 0 K, with the film strained to the substrate. Indices are on the axes of each space group's standard setting. Each crystal was relaxed beforehand in r²SCAN+rVV10 in VASP. The learned potential PET-MAD ranked its faces and endings, and with D3 chose the arrangement, and but for magnetic metals and some other magnets set the film's thinning and inner displacements and each slab's far face, which DFT holds as they are. r²SCAN+rVV10 in our DFT code (PAW, 480 eV, dipole correction) relaxed up to 6 Å on each side of the interface, and the same atoms of each slab alone, for up to three pairs of endings. The values are those of the pair with the highest work of separation less the cost of its two cuts, which is the potential's less what the bare slabs gain in DFT. Band edges are those of the unstrained bulk crystals in HSE06, plus any spin–orbit shift from r²SCAN in VASP, lined up by the atoms' potentials in each slab's middle, and followed to the interface along any field there.", "check_against_measurements": {"summary": "The barriers were compared with published measurements on 249 pairs, whatever face was measured and with a pair's two barriers related by its measured gap, and were 0.45 eV off for electrons and 0.53 for holes (root mean square), with the largest misses on wide gaps. Their differences between two substrates under one metal beat predicting none, though for electrons only narrowly without the gaps of over 5 eV, but those between two metals on one substrate didn't: they were 0.44 eV off against 0.38, though 70% of those measured at 0.2 eV or more had the right sign. The works were compared with those of 62 pairs, mostly from liquid drops on ceramics or glass and then raised by 28% (the median by which the solid metals' calculated surface energies exceed their liquids' measured surface tensions), and were 0.76 J/m² too high on average, most of all on nitrides, SiC and diamond, and their differences were worse than predicting none (1.04 against 0.54 J/m²). The dipole is unchecked. Where two metals' barriers were calculated to differ by 0.65 eV or more, the measured difference was typically a third of that, so a ranking of metals is the calculation's, and may not hold in real contacts. The 25 electron barriers that were calculated at 0.6 eV or less, with 1.5 eV or more for holes, were 0.5 eV too low on average. About a fifth of the library was added after this comparison: most of its magnets, ordered alloys and semimetals, every crystal of over 24 atoms, and those with Pr, Nd or a noble gas. Eleven electron barriers with those metals, seven of them Cr's, were then 0.77 eV off, or 0.43 without Cr on BN, which was 2.2 eV too low. Three more were stopped unfinished.", "properties": {"electron barrier": {"bar": "missed, with an error in a change of substrate of 0.63 eV, against a bar of 0.40 and 1.31 for predicting no change", "least_change_taken_as_resolved": "0.65 eV"}, "hole barrier": {"bar": "missed, with an error in a change of substrate of 0.80 eV, against a bar of 0.40 and 1.71 for predicting no change", "least_change_taken_as_resolved": "0.8 eV"}}, "failed": {"a barrier's change between two metals on one substrate": "an error of 0.44 eV, against a bar of 0.40 and 0.38 for predicting no change", "work of separation": "an error in a change of 1.04 J/m², against a bar of 0.45 and 0.54 for predicting no change"}}, "known_limit": "Against measurements of liquid metals on crystals with a gap, this method's works of separation did worse than predicting no change. They are those of ideal, clean faces, and can be many times the measured ones, above all on diamond, SiC and nitrides.", "warnings": ["The 4f electrons of Nd are held in the core, as for a trivalent atom, by pslibrary's PAW files with an added f projector that was set by agreement with VASP.", "In real Nd₂O₂Se, 4f levels can lie inside this gap, which may then be narrower, and neither code has them.", "Nothing tests how far the two crystals would react in time, or whether this interface could be grown. Other faces, endings or oxygen contents can give very different values."], "substrate": {"formula": "Nd2O2Se", "space_group": "P-3m1", "lattice_lengths_A": [3.991, 3.991, 7.023], "face": "(01-11)", "cells_in_the_ending": 1, "outer_planes_before_relaxing": "O, Nd₂Se at 0.9 Å, O at 1.8 Å", "on_the_relaxed_bare_face": "each element's outermost atom lies at a depth of 0.0 Å for O, 0.5 Å for Se and 0.6 Å for Nd", "hse06_gap_eV": 2.98, "r2scan_rvv10_gap_without_spin_orbit_coupling_eV": 2.46, "spin_orbit_coupling_included": true, "bare_ionisation_energy_eV": 5.22, "bare_electron_affinity_eV": 2.24}, "film": {"formula": "ZrTe3", "space_group": "P2_1/m", "lattice_lengths_A": [5.916, 3.972, 10.22], "face": "(001)", "cells_in_the_ending": 1, "outer_planes_before_relaxing": "Te₂, Zr at 1.7 Å, Te at 2.9 Å", "on_the_relaxed_bare_face": "each element's outermost atom lies at a depth of 0.0 Å for Te and 1.7 Å for Zr", "note": "The lattice lengths are the unstrained crystal's, and the bare levels the strained film's.", "bare_work_function_eV": 4.96}, "fit": "4 cells of ZrTe₃(001) on 3 of Nd₂O₂Se(01-11), with [1-20] along [10-1-1], in 93.7 Å² and 154 atoms; the film is strained by +1.2% and −1.5% in the plane and +0.7% along its normal", "values": {"electron_barrier_eV": 2.82, "hole_barrier_eV": 0.16, "work_of_separation_J_per_m2": 0.45, "shortest_distance_across_A": 3.43, "interface_dipole_eV": -0.1}, "standard_errors": {}, "definitions": {"electron_barrier_eV": "The substrate's conduction edge less the Fermi level.", "hole_barrier_eV": "The Fermi level less the substrate's valence edge.", "work_of_separation_J_per_m2": "The energy to part the interface into two relaxed slabs, with the film still strained.", "shortest_distance_across_A": "The shortest distance between an atom of the substrate and one of the film.", "interface_dipole_eV": "How far joining raises the film's levels against the substrate's, from where a common vacuum level puts them."}, "search": ["the learned potential PET-MAD, with D3's dispersion, relaxed 32 placings, and has a work of separation of 0.61 J/m² for this one", "Nd₂O₂Se ends, before relaxing and in one cell of its face, in O, Nd₂Se at 0.9 Å, O at 1.8 Å", "ZrTe₃ ends, before relaxing and in one cell of its face, in Te₂, Zr at 1.7 Å, Te at 2.9 Å", "the potential has no spin, and was given La in place of Nd"], "other_endings": [], "bonding": "shortest distance across 3.43 Å (Te–O, the film's atom first); contacts within 1.17 times their covalent radii and 0.7 Å of both atoms' shortest: Te–Nd 7.5 per nm² at 3.48–3.94 Å", "structure": {"cell_A": [[5.986, 7.827, 0.0], [-5.986, 7.827, 0.0], [0.0, 0.0, 50.4]], "symbols": "O Nd Se Nd O O Nd Se Nd O O Nd Se Nd O O Nd Se Nd O O Nd Se Nd O O Nd Se Nd O O Nd Se Nd O O Nd Se Nd O O Nd Se Nd O O Nd Se Nd O O Nd Se Nd O O Nd Se Nd O O Nd Se Nd O O Nd Se Nd O O Nd Se Nd O O Nd Se Nd O O Nd Se Nd O O Nd Se Nd O Te Te Zr Te Te Zr Te Te Te Te Zr Te Te Zr Te Te Te Te Zr Te Te Zr Te Te Te Te Zr Te Te Zr Te Te Te Te Zr Te Te Zr Te Te Te Te Zr Te Te Zr Te Te Te Te Zr Te Te Zr Te Te Te Te Zr Te Te Zr Te Te", "substrate_atoms": 90, "positions_from_the_learned_potential_A": [[1.99, 11.1, 6.76], [-0.01, 10.03, 7.34], [-0.0, 15.45, 7.28], [-3.99, 5.34, 7.73], [-0.0, 12.14, 8.53], [-0.0, 9.51, 9.71], [1.99, 8.44, 10.49], [-3.99, 6.13, 10.66], [-0.0, 11.63, 10.85], [2.0, 10.55, 11.63], [2.0, 7.95, 12.92], [-3.99, 6.9, 13.69], [0.0, 12.4, 13.83], [2.0, 10.08, 13.97], [0.0, 9.03, 14.73], [-3.99, 6.43, 16.02], [0.0, 13.2, 16.79], [2.0, 10.88, 16.93], [-0.0, 8.55, 17.07], [0.0, 15.33, 17.83], [0.0, 12.76, 19.16], [1.99, 11.68, 19.96], [-0.0, 9.35, 20.09], [0.0, 14.88, 20.3], [-4.0, 5.98, 21.04], [1.97, 11.17, 22.26], [-0.01, 10.17, 23.14], [-2.0, 7.85, 23.31], [-4.0, 5.49, 23.46], [-0.01, 12.28, 23.98], [-2.0, 11.1, 6.76], [-4.0, 10.03, 7.34], [1.99, 7.62, 7.28], [3.99, 5.34, 7.73], [1.99, 4.31, 8.53], [-3.99, 9.51, 9.71], [-2.0, 8.44, 10.49], [3.99, 6.13, 10.66], [1.99, 3.81, 10.85], [-2.0, 10.55, 11.63], [-2.0, 7.95, 12.92], [3.99, 6.9, 13.69], [2.0, 4.58, 13.83], [-2.0, 10.08, 13.97], [-3.99, 9.03, 14.73], [3.99, 6.43, 16.02], [2.0, 5.38, 16.79], [-2.0, 10.88, 16.93], [-3.99, 8.55, 17.07], [2.0, 7.5, 17.83], [1.99, 4.93, 19.16], [-2.0, 11.67, 19.96], [-3.99, 9.36, 20.08], [1.99, 7.05, 20.3], [4.0, 5.98, 21.03], [-1.98, 11.17, 22.25], [-3.99, 10.17, 23.11], [-0.01, 0.04, 23.37], [3.99, 5.49, 23.43], [2.0, 4.45, 23.9], [-0.0, 3.27, 6.76], [3.99, 10.03, 7.34], [-2.0, 7.62, 7.28], [-0.0, 5.34, 7.73], [-2.0, 4.31, 8.53], [3.99, 9.51, 9.71], [-0.0, 0.61, 10.49], [-0.0, 6.13, 10.66], [-2.0, 3.81, 10.85], [0.0, 2.73, 11.63], [-0.0, 0.13, 12.92], [0.0, 6.9, 13.69], [-2.0, 4.58, 13.83], [-0.0, 2.25, 13.97], [3.99, 9.03, 14.73], [-0.0, 6.43, 16.02], [-2.0, 5.38, 16.79], [0.0, 3.05, 16.93], [3.99, 8.55, 17.07], [-2.0, 7.5, 17.83], [-2.0, 4.93, 19.17], [-0.0, 3.85, 19.97], [3.99, 9.36, 20.08], [-2.0, 7.05, 20.31], [0.0, 5.97, 21.05], [0.0, 3.34, 22.26], [3.98, 10.16, 23.1], [1.99, 7.85, 23.31], [-0.0, 5.5, 23.47], [-2.0, 4.45, 23.91], [-2.91, 8.23, 43.64], [-0.12, 8.24, 43.61], [-1.53, 10.19, 41.91], [1.47, 10.2, 40.79], [-1.54, 8.23, 39.7], [1.46, 8.25, 38.59], [0.04, 10.22, 36.9], [-3.16, 10.19, 36.82], [-1.52, 8.23, 33.48], [1.28, 8.24, 33.42], [-0.14, 10.19, 31.73], [-3.13, 10.2, 30.59], [-0.14, 8.25, 29.53], [-3.11, 8.26, 28.37], [1.41, 10.21, 26.63], [-1.68, 10.21, 26.62], [3.08, 4.32, 43.64], [-0.12, 12.16, 43.61], [4.45, 6.28, 41.91], [-4.52, 6.29, 40.79], [-1.54, 12.15, 39.7], [1.46, 12.17, 38.59], [0.04, 14.14, 36.9], [2.83, 6.28, 36.82], [-1.52, 12.14, 33.48], [1.28, 12.15, 33.42], [-0.14, 14.11, 31.73], [2.85, 6.28, 30.59], [-0.14, 12.14, 29.53], [2.86, 4.3, 28.37], [-4.59, 6.3, 26.76], [4.31, 6.3, 26.75], [3.08, 8.23, 43.64], [-0.12, 0.42, 43.61], [-1.53, 2.37, 41.91], [1.47, 2.38, 40.79], [4.45, 8.23, 39.7], [-4.53, 8.25, 38.59], [0.04, 2.39, 36.9], [2.83, 10.19, 36.82], [4.46, 8.23, 33.48], [-4.71, 8.24, 33.42], [-0.14, 2.36, 31.73], [2.85, 10.19, 30.59], [-0.14, 0.41, 29.54], [2.84, 8.25, 28.37], [1.4, 2.35, 26.67], [-1.66, 2.34, 26.68], [-2.91, 4.32, 43.64], [-0.12, 4.33, 43.61], [-1.53, 6.28, 41.91], [1.47, 6.29, 40.79], [-1.54, 4.32, 39.7], [1.46, 4.34, 38.59], [0.04, 6.31, 36.9], [-3.16, 6.28, 36.82], [-1.52, 4.32, 33.48], [1.28, 4.32, 33.42], [-0.14, 6.28, 31.73], [-3.13, 6.28, 30.59], [-0.14, 4.31, 29.53], [-3.14, 4.31, 28.37], [1.39, 6.28, 26.79], [-1.68, 6.28, 26.79]], "relaxed_positions_A": [[1.99, 11.1, 6.76], [-0.01, 10.03, 7.34], [-0.0, 15.45, 7.28], [-3.99, 5.34, 7.73], [-0.0, 12.14, 8.53], [-0.0, 9.51, 9.71], [1.99, 8.44, 10.49], [-3.99, 6.13, 10.66], [-0.0, 11.63, 10.85], [2.0, 10.55, 11.63], [2.0, 7.95, 12.92], [-3.99, 6.9, 13.69], [0.0, 12.4, 13.83], [2.0, 10.08, 13.97], [0.0, 9.03, 14.73], [-3.99, 6.43, 16.02], [0.0, 13.2, 16.79], [2.0, 10.88, 16.93], [0.0, 8.55, 17.07], [0.0, 15.33, 17.83], [0.0, 12.75, 19.12], [2.0, 11.69, 19.87], [0.0, 9.35, 20.04], [0.0, 14.86, 20.21], [-3.99, 5.98, 20.95], [1.99, 11.16, 22.15], [0.01, 10.18, 22.95], [-1.98, 7.86, 23.28], [-3.99, 5.44, 23.27], [0.0, 12.26, 23.83], [-2.0, 11.1, 6.76], [-4.0, 10.03, 7.34], [1.99, 7.62, 7.28], [3.99, 5.34, 7.73], [1.99, 4.31, 8.53], [-3.99, 9.51, 9.71], [-2.0, 8.44, 10.49], [3.99, 6.13, 10.66], [1.99, 3.81, 10.85], [-2.0, 10.55, 11.63], [-2.0, 7.95, 12.92], [3.99, 6.9, 13.69], [2.0, 4.58, 13.83], [-2.0, 10.08, 13.97], [-3.99, 9.03, 14.73], [3.99, 6.43, 16.02], [2.0, 5.38, 16.79], [-2.0, 10.88, 16.93], [-3.99, 8.55, 17.07], [2.0, 7.5, 17.83], [2.0, 4.92, 19.12], [-1.99, 11.69, 19.87], [-3.99, 9.35, 20.03], [2.0, 7.03, 20.21], [4.0, 5.98, 20.94], [-1.98, 11.15, 22.14], [-3.98, 10.18, 22.94], [0.0, 0.04, 23.29], [4.0, 5.44, 23.26], [2.0, 4.44, 23.79], [-0.0, 3.27, 6.76], [3.99, 10.03, 7.34], [-2.0, 7.62, 7.28], [-0.0, 5.34, 7.73], [-2.0, 4.31, 8.53], [3.99, 9.51, 9.71], [-0.0, 0.61, 10.49], [-0.0, 6.13, 10.66], [-2.0, 3.81, 10.85], [0.0, 2.73, 11.63], [0.0, 0.13, 12.92], [0.0, 6.9, 13.69], [-2.0, 4.58, 13.83], [0.0, 2.25, 13.97], [3.99, 9.03, 14.73], [0.0, 6.43, 16.02], [-2.0, 5.38, 16.79], [0.0, 3.05, 16.93], [3.99, 8.55, 17.07], [-2.0, 7.5, 17.83], [-1.99, 4.92, 19.12], [0.0, 3.86, 19.87], [3.99, 9.35, 20.03], [-2.0, 7.03, 20.21], [0.0, 5.98, 20.95], [0.01, 3.33, 22.14], [3.99, 10.18, 22.94], [2.01, 7.86, 23.26], [0.01, 5.45, 23.25], [-1.99, 4.44, 23.8], [-2.92, 8.22, 43.54], [-0.13, 8.23, 43.51], [-1.54, 10.18, 41.81], [1.46, 10.19, 40.69], [-1.55, 8.22, 39.6], [1.45, 8.24, 38.49], [0.03, 10.21, 36.8], [-3.17, 10.18, 36.72], [-1.53, 8.22, 33.38], [1.27, 8.22, 33.32], [-0.15, 10.18, 31.63], [-3.14, 10.18, 30.54], [-0.15, 8.22, 29.41], [-3.15, 8.24, 28.29], [1.39, 10.17, 26.59], [-1.69, 10.18, 26.59], [3.07, 4.31, 43.54], [-0.13, 12.15, 43.51], [4.45, 6.27, 41.81], [-4.53, 6.28, 40.69], [-1.55, 12.13, 39.6], [1.45, 12.16, 38.49], [0.03, 14.12, 36.8], [2.82, 6.26, 36.72], [-1.53, 12.13, 33.38], [1.27, 12.14, 33.32], [-0.15, 14.09, 31.63], [2.85, 6.26, 30.54], [-0.15, 12.14, 29.41], [2.85, 4.29, 28.28], [-4.59, 6.27, 26.64], [4.28, 6.27, 26.62], [3.07, 8.22, 43.54], [-0.13, 0.4, 43.51], [-1.54, 2.36, 41.81], [1.46, 2.37, 40.69], [4.44, 8.22, 39.6], [-4.54, 8.24, 38.49], [0.03, 2.38, 36.8], [2.82, 10.18, 36.72], [4.45, 8.22, 33.38], [-4.72, 8.22, 33.32], [-0.15, 2.35, 31.63], [2.85, 10.18, 30.54], [-0.15, 0.4, 29.42], [2.85, 8.23, 28.28], [1.38, 2.34, 26.59], [-1.68, 2.33, 26.59], [-2.92, 4.31, 43.54], [-0.13, 4.32, 43.51], [-1.54, 6.27, 41.81], [1.46, 6.28, 40.69], [-1.55, 4.31, 39.6], [1.45, 4.33, 38.49], [0.03, 6.3, 36.8], [-3.17, 6.26, 36.72], [-1.53, 4.3, 33.38], [1.27, 4.31, 33.32], [-0.15, 6.27, 31.63], [-3.15, 6.26, 30.54], [-0.15, 4.32, 29.41], [-3.15, 4.29, 28.28], [1.42, 6.27, 26.67], [-1.72, 6.28, 26.69]], "largest_force_eV_per_A": 0.042}, "run_times": ["structure search with the learned potential PET-MAD and D3 (154 atoms): 155 s on 16 vCPUs (Intel Xeon).", "r²SCAN+rVV10 potentials and edges of a bulk crystal in our DFT code (5 atoms): 5 s on 16 vCPUs (AMD EPYC).", "HSE06 band edges of a bulk crystal in our DFT code (5 atoms): 28 s on 16 vCPUs (AMD EPYC).", "r²SCAN+rVV10 relaxation of a slab in our DFT code, 3 runs (64 to 154 atoms): 71 to 581 s each on 16 vCPUs (AMD EPYC).", "r²SCAN+rVV10 single point of a slab in our DFT code (154 atoms): 520 s on 60 vCPUs (AMD EPYC).", "r²SCAN+rVV10 single point of a slab in our DFT code, 2 runs (64 to 90 atoms): 80 to 181 s each on 16 vCPUs (AMD EPYC, Intel Xeon)."]}